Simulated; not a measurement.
{"material": "Fm-3m Ni(100) on I4₁/a BaWO₄(001)", "family": "metals on semiconductors and insulators", "design": {"substrate": "BaWO4", "film": "Ni", "fit": 1}, "method": "One abrupt interface between two stoichiometric slabs in vacuum, at 0 K, with the film strained to the substrate. Indices are on the axes of each space group's standard setting. Each crystal was relaxed beforehand in r²SCAN+rVV10 in VASP. The learned potential PET-MAD ranked its faces and endings, and with D3 chose the arrangement, and but for magnetic metals and some other magnets set the film's thinning and inner displacements and each slab's far face, which DFT holds as they are. r²SCAN+rVV10 in our DFT code (PAW, 480 eV, dipole correction) relaxed up to 6 Å on each side of the interface, and the same atoms of each slab alone, for up to three pairs of endings. The values are those of the pair with the highest work of separation less the cost of its two cuts, which is the potential's less what the bare slabs gain in DFT. Band edges are those of the unstrained bulk crystals in HSE06, plus any spin–orbit shift from r²SCAN in VASP, lined up by the atoms' potentials in each slab's middle, and followed to the interface along any field there.", "check_against_measurements": {"summary": "The barriers were compared with published measurements on 249 pairs, whatever face was measured and with a pair's two barriers related by its measured gap, and were 0.45 eV off for electrons and 0.53 for holes (root mean square), with the largest misses on wide gaps. Their differences between two substrates under one metal beat predicting none, though for electrons only narrowly without the gaps of over 5 eV, but those between two metals on one substrate didn't: they were 0.44 eV off against 0.38, though 70% of those measured at 0.2 eV or more had the right sign. The works were compared with those of 62 pairs, mostly from liquid drops on ceramics or glass and then raised by 28% (the median by which the solid metals' calculated surface energies exceed their liquids' measured surface tensions), and were 0.76 J/m² too high on average, most of all on nitrides, SiC and diamond, and their differences were worse than predicting none (1.04 against 0.54 J/m²). The dipole is unchecked. Where two metals' barriers were calculated to differ by 0.65 eV or more, the measured difference was typically a third of that, so a ranking of metals is the calculation's, and may not hold in real contacts. The 25 electron barriers that were calculated at 0.6 eV or less, with 1.5 eV or more for holes, were 0.5 eV too low on average. About a fifth of the library was added after this comparison: most of its magnets, ordered alloys and semimetals, every crystal of over 24 atoms, and those with Pr, Nd or a noble gas. Eleven electron barriers with those metals, seven of them Cr's, were then 0.77 eV off, or 0.43 without Cr on BN, which was 2.2 eV too low. Three more were stopped unfinished.", "properties": {"electron barrier": {"bar": "missed, with an error in a change of substrate of 0.63 eV, against a bar of 0.40 and 1.31 for predicting no change", "least_change_taken_as_resolved": "0.65 eV"}, "hole barrier": {"bar": "missed, with an error in a change of substrate of 0.80 eV, against a bar of 0.40 and 1.71 for predicting no change", "least_change_taken_as_resolved": "0.8 eV"}}, "failed": {"a barrier's change between two metals on one substrate": "an error of 0.44 eV, against a bar of 0.40 and 0.38 for predicting no change", "work of separation": "an error in a change of 1.04 J/m², against a bar of 0.45 and 0.54 for predicting no change"}}, "known_limit": "Against measurements of liquid metals on crystals with a gap, this method's works of separation did worse than predicting no change. They are those of ideal, clean faces, and can be many times the measured ones, above all on diamond, SiC and nitrides. Our DFT code often warns that a k-mesh, which is shifted off Γ, lacks the crystal's symmetry. For 107 bulk crystals with that warning, the HSE06 gaps were within 0.1 eV of VASP's. Its effect on the slabs is untested.", "warnings": ["Nothing tests how far the two crystals would react in time, or whether this interface could be grown. Other faces, endings or oxygen contents can give very different values."], "substrate": {"formula": "BaWO4", "space_group": "I4_1/a", "lattice_lengths_A": [5.609, 5.609, 12.56], "face": "(001)", "cells_in_the_ending": 1, "outer_planes_before_relaxing": "O₂, BaW at 1.0 Å, O₂ at 2.0 Å", "on_the_relaxed_bare_face": "each element's outermost atom lies at a depth of 0.0 Å for O, 0.9 Å for Ba and 1.0 Å for W", "hse06_gap_eV": 6.22, "r2scan_rvv10_gap_without_spin_orbit_coupling_eV": 5.19, "spin_orbit_coupling_included": true, "bare_ionisation_energy_eV": 8.03, "bare_electron_affinity_eV": 1.81}, "film": {"formula": "Ni", "space_group": "Fm-3m", "lattice_lengths_A": [3.469, 3.469, 3.469], "face": "(100)", "cells_in_the_ending": 1, "outer_planes_before_relaxing": "Ni, Ni at 1.7 Å", "note": "The lattice lengths are the unstrained crystal's, and the bare levels the strained film's.", "bare_work_function_eV": 5.01}, "fit": "5 cells of Ni(100) on 1 of BaWO₄(001), with [031] along [100], in 31.5 Å² and 71 atoms; the film is strained by +2.3% and +2.3% in the plane and −2.5% along its normal", "values": {"electron_barrier_eV": 1.7, "hole_barrier_eV": 4.51, "work_of_separation_J_per_m2": 1.05, "shortest_distance_across_A": 2.04, "interface_dipole_eV": 1.49}, "standard_errors": {}, "definitions": {"electron_barrier_eV": "The substrate's conduction edge less the Fermi level.", "hole_barrier_eV": "The Fermi level less the substrate's valence edge.", "work_of_separation_J_per_m2": "The energy to part the interface into two relaxed slabs, with the film still strained.", "shortest_distance_across_A": "The shortest distance between an atom of the substrate and one of the film.", "interface_dipole_eV": "How far joining raises the film's levels against the substrate's, from where a common vacuum level puts them."}, "search": ["the learned potential PET-MAD, with D3's dispersion, relaxed 32 placings, and has a work of separation of 1.16 J/m² for this one", "BaWO₄ ends, before relaxing and in one cell of its face, in O₂, BaW at 1.0 Å, O₂ at 2.0 Å", "in the search, ferromagnetic Ni kept its bulk's structure throughout"], "other_endings": [], "bonding": "shortest distance across 2.04 Å (Ni–O, the film's atom first); contacts within 1.17 times their covalent radii and 0.7 Å of both atoms' shortest: Ni–O 12.7 per nm² at 2.04–2.06 Å, Ni–W 6.4 per nm² at 2.65–2.66 Å", "structure": {"cell_A": [[5.609, 0.0, 0.0], [0.0, 5.609, 0.0], [0.0, 0.0, 43.2]], "symbols": "O O Ba W O O O O Ba W O O O O Ba W O O O O Ba W O O O O Ba W O O O O Ba W O O Ni Ni Ni Ni Ni Ni Ni Ni Ni Ni Ni Ni Ni Ni Ni Ni Ni Ni Ni Ni Ni Ni Ni Ni Ni Ni Ni Ni Ni Ni Ni Ni Ni Ni Ni", "substrate_atoms": 36, "positions_from_the_learned_potential_A": [[1.21, 3.6, 6.88], [4.38, 2.01, 6.88], [2.81, 5.61, 7.8], [5.61, 2.8, 7.89], [4.8, 4.11, 8.83], [0.81, 1.49, 8.82], [3.53, 1.51, 9.96], [2.08, 4.1, 9.96], [0.0, 0.0, 10.95], [2.81, 2.8, 10.95], [1.51, 2.09, 11.94], [4.1, 3.52, 11.94], [4.1, 0.72, 13.08], [1.51, 4.89, 13.08], [0.0, 2.8, 14.08], [2.8, 0.0, 14.08], [2.09, 1.3, 15.08], [3.52, 4.31, 15.08], [0.72, 4.31, 16.23], [4.89, 1.3, 16.23], [2.8, 2.8, 17.23], [0.0, 0.0, 17.23], [4.31, 4.89, 18.22], [1.3, 0.72, 18.22], [1.3, 3.52, 19.37], [4.31, 2.09, 19.37], [2.8, 0.0, 20.38], [5.61, 2.81, 20.34], [4.91, 4.11, 21.34], [0.69, 1.51, 21.34], [3.31, 1.44, 22.87], [2.27, 4.15, 22.83], [0.0, 5.6, 23.41], [2.78, 2.8, 23.88], [1.18, 2.2, 24.64], [4.37, 3.45, 24.65], [0.53, 1.15, 36.32], [5.57, 2.83, 34.63], [0.53, 1.15, 32.93], [5.57, 2.83, 31.24], [0.53, 1.15, 29.55], [5.57, 2.83, 27.86], [0.53, 1.15, 26.17], [1.65, 3.39, 36.32], [1.09, 5.08, 34.63], [1.65, 3.39, 32.93], [1.09, 5.08, 31.24], [1.65, 3.39, 29.55], [1.09, 5.08, 27.86], [1.65, 3.39, 26.17], [3.89, 2.27, 36.32], [3.33, 3.95, 34.63], [3.89, 2.27, 32.93], [3.33, 3.95, 31.24], [3.89, 2.27, 29.55], [3.33, 3.95, 27.86], [3.89, 2.27, 26.17], [5.01, 4.51, 36.32], [4.45, 0.59, 34.63], [5.01, 4.51, 32.93], [4.45, 0.59, 31.24], [5.01, 4.51, 29.55], [4.45, 0.59, 27.86], [5.01, 4.51, 26.17], [2.77, 0.03, 36.32], [2.21, 1.71, 34.63], [2.77, 0.03, 32.93], [2.21, 1.71, 31.24], [2.77, 0.03, 29.55], [2.21, 1.71, 27.86], [2.77, 0.03, 26.17]], "relaxed_positions_A": [[1.21, 3.6, 6.88], [4.38, 2.01, 6.88], [2.81, 5.61, 7.8], [5.61, 2.8, 7.89], [4.8, 4.11, 8.83], [0.81, 1.49, 8.82], [3.53, 1.51, 9.96], [2.08, 4.1, 9.96], [0.0, 0.0, 10.95], [2.81, 2.8, 10.95], [1.51, 2.09, 11.94], [4.1, 3.52, 11.94], [4.1, 0.72, 13.08], [1.51, 4.89, 13.08], [0.0, 2.8, 14.08], [2.8, 0.0, 14.08], [2.09, 1.3, 15.08], [3.52, 4.31, 15.08], [0.72, 4.31, 16.23], [4.89, 1.3, 16.23], [2.8, 2.8, 17.23], [0.0, 0.0, 17.23], [4.31, 4.89, 18.22], [1.3, 0.72, 18.22], [1.3, 3.52, 19.37], [4.31, 2.09, 19.37], [2.8, 0.0, 20.45], [5.61, 2.81, 20.35], [4.91, 4.11, 21.34], [0.68, 1.5, 21.34], [3.34, 1.45, 22.8], [2.24, 4.16, 22.78], [-0.01, 5.61, 23.43], [2.78, 2.81, 23.83], [1.2, 2.19, 24.59], [4.35, 3.45, 24.59], [0.53, 1.15, 36.32], [5.57, 2.83, 34.63], [0.53, 1.15, 32.93], [5.57, 2.83, 31.24], [0.53, 1.15, 29.56], [5.58, 2.83, 27.88], [0.55, 1.11, 26.22], [1.65, 3.39, 36.32], [1.09, 5.07, 34.63], [1.65, 3.39, 32.93], [1.09, 5.07, 31.24], [1.65, 3.38, 29.57], [1.08, 5.05, 27.87], [1.63, 3.43, 26.15], [3.89, 2.27, 36.32], [3.33, 3.95, 34.63], [3.89, 2.27, 32.93], [3.33, 3.95, 31.24], [3.89, 2.27, 29.57], [3.31, 3.94, 27.87], [3.91, 2.23, 26.16], [5.01, 4.51, 36.32], [4.45, 0.59, 34.63], [5.01, 4.51, 32.93], [4.45, 0.59, 31.24], [5.01, 4.51, 29.56], [4.46, 0.61, 27.87], [4.99, 4.55, 26.22], [2.77, 0.02, 36.32], [2.21, 1.71, 34.63], [2.77, 0.02, 32.93], [2.21, 1.71, 31.24], [2.77, 0.02, 29.56], [2.23, 1.72, 27.87], [2.77, 0.02, 26.27]], "largest_force_eV_per_A": 0.023}, "run_times": ["structure search with the learned potential PET-MAD and D3 (71 atoms): 139 s on 16 vCPUs (AMD EPYC).", "r²SCAN+rVV10 potentials and edges of a bulk crystal in our DFT code (12 atoms): 6 s on 16 vCPUs (AMD EPYC).", "HSE06 band edges of a bulk crystal in our DFT code (12 atoms): 25 s on 16 vCPUs (Intel Xeon).", "r²SCAN+rVV10 relaxation of a slab in our DFT code, 3 runs (35 to 71 atoms): 36 to 620 s each on 16 vCPUs (AMD EPYC).", "r²SCAN+rVV10 single point of a slab in our DFT code, 3 runs (35 to 71 atoms): 15 to 291 s each on 16 vCPUs (AMD EPYC)."]}